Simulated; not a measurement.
{"film": "amorphous In–Ga oxide (In:Ga = 1:1)", "defect": "an added O₂ molecule", "series": "O₂ molecules in amorphous In–Ga oxide (In:Ga = 1:1), from site to site", "method": "Plane-wave PAW DFT in our DFT code, at the one k-point (¼, ¼, ¼) and at the film's own fixed lattice. r²SCAN found the structures, with the middle of a smooth cutoff at 330 eV in the searches and then at 540 eV. HSE06, DD-PBE0 and HISS are single points at those structures, at 510 eV. DD-PBE0 has 1/ε∞ = 0.275 of exact exchange, by the film's calculated ε∞, and HISS is a double range-separated hybrid. An even number of electrons was relaxed without spin, and then tested for a lower magnetic state in r²SCAN, but not in the hybrids. \"HSE06, relaxed\" is no single point, but has each structure converged again in HSE06. At each charge DFT relaxed starting structures about the site. Where a first round of those gave a form of the wanted sort, with an even number of electrons, a learned potential proposed more. The lowest form of that sort was taken, which needn't be the lowest in the cell. Where hops were searched, it then settled, step by step, into any lower minimum that it reaches with its charge kept, either over less than 0.2 eV or, if that minimum is no hop away, by a way no higher than its lowest hop. The film wasn't annealed about it. The two added O stay bonded: as a molecule at 0, a superoxide at −1 and a peroxide at −2. Unlike other even forms, the molecule was relaxed with spin, as a triplet, and has to keep at least 1.4 of its spin of 2 on its own atoms. Two separate added O may lie lower, and so may the charge −4, as two oxide ions. The first starts lay within about 3.5 Å of the chosen O, and were followed wherever they relaxed to. No dispersion correction was added, which would lower a molecule's energy in the film. Its turning and rattling are treated as harmonic vibrations, which is crude in a wide void. A hop moves the defect by over 1.5 Å, or changes which anions are bonded to each other. It keeps its charge all the way, and in r²SCAN has a barrier back of at least 0.15 eV. Ways on which the charge leaves for a band weren't aimed at, and don't count. A hop may only cross the void that it's in, and leaving that can take several times as much, so the lowest doesn't show how mobile it is. It starts beside its cell's widest void, so the barriers to leaving that are probably higher than those between narrower places. Only the triplet's moves to other voids were aimed at, and at most sites only to those in which the molecule has at least 1.6 of its spin. That shuts out narrow voids, and any where it shares its spin with the film's O. A way counts if it keeps 1.4 at every minimum, though it may have less at a saddle. Splitting, or bonding to the film's O as a singlet, may be easier. A hop's barrier is r²SCAN's highest saddle over the start, with no zero-point energy or correction for images. Where it has several, those within 0.1 eV of that one were tested too, and some lower ones, as where its prefactor is large. Its rate adds the waiting time over any of them that lengthens the wait by a quarter or more in some method. An untested one may still be the slowest. A rate is along that one way, and counts no time in any minimum but the start. A hop's end may fall further. A single hop may be undone, so these aren't the activation energies of diffusion. Climbing-image nudged elastic bands (NEBs) ran towards the likeliest neighbouring minima. A saddle was sought at each hump, and any that converged was relaxed down both sides, until saddles, or NEBs with no hump, joined the two ends, or a few rounds had run. The lowest hops found are given, with each sort of end in turn. Rates are from harmonic transition-state theory with quantum modes and no thermal expansion, times Skodje and Truhlar's tunnelling factor for a parabolic barrier. A prefactor is one saddle's rate divided by exp(−barrier/kT), so it includes the zero-point energy, which the barrier leaves out. Every method's rate has r²SCAN's prefactor, in which any other mode within 15 cm⁻¹ of zero counts as 15. The modes are the whole cell's, at the lower cutoff. Structures and charges are r²SCAN's. A way that was still unjoined after a few rounds of NEBs was dropped, unless those put it under every joined hop, in which case more were run. In, Ga and Zn count as bonded to O, F or N within 2.65, 2.35 and 2.5 Å, and to Cl within 0.35 more. Two anions are bonded within 2.1 Å, or 2.3 with Cl. A metal's count of O leaves out an added O₂. Its bond to O is broken or made if it passes that length by 0.15 Å on both sides.", "film's_making": "The film is modelled by 8 cubic, periodic and stoichiometric cells of 180 atoms, with no surface and no hydrogen of their own. A learned potential cooled each from a melt, at 10 K/ps from 1,900 to 700 K, at no pressure. r²SCAN relaxed the cells to zero pressure, though a cube keeps a shear stress of about 1 GPa, and aged them: it put a vacancy (neutral, and +2) or a proton at each O, or a hydride beside each metal atom, relaxed, undid that and relaxed again, and kept any form that was over 0.04 eV lower with no O–O or metal–metal bond. A wider search can still find lower ones. A sputtered or ALD film isn't made so, and its structure may differ.", "known_errors": "At 14 sites of seven such defects in two compositions, r²SCAN's search was repeated with about twice the starts and paths. Two, of F and Cl in an O's place, found lower starts and hadn't ended. Of the others' 14 lowest barriers, eight stayed within 0.05 eV, and six fell, by 3 to 23%, so a lower hop is often missed. Converged again in cells four times as large, in r²SCAN at the lower cutoff, 13 barriers moved by 0.06 eV (root mean square; 4% of their mean), and one of them by about 20%. Another, which moves 26 atoms, didn't converge there. At the same structures, 94 r²SCAN barriers, none of them O₂'s, differed in VASP by 0.05 eV (root mean square; 4% of their mean), and the oxide ion's by 9%. Against the RPA at the same structures, 131 barriers of F, Cl, N₂ and the oxide ion differed by 8% in r²SCAN, 4% in HSE06, 5% in DD-PBE0 and 14% in HISS (root mean squares, over their mean of 1.3 eV). These defects' prefactors weren't tested, and nor was the harmonic approximation.", "lab_check": "We know of no measured barrier or rate that is surely this defect's, so these values are unchecked.", "cell": {"atoms": "In36 Ga36 O108", "side_Å": 13.14, "film's_density_g/cm³": 6.02}, "site": "cell 1, site 130, an O that was chosen beside its cell's widest void", "charges": [{"charge": "0", "start": {"it_is": "a triplet O₂ molecule", "bonds": ["O–O at 1.211 Å"], "its_anions": [{"atom": "O", "its_metals_(and_how_many_O_each_has)": "none", "Bader_charge_e": -0.05, "spin": 0.92}, {"atom": "O", "its_metals_(and_how_many_O_each_has)": "none", "Bader_charge_e": -0.11, "spin": 0.86}]}, "other_charges'_lowest_forms,_with_electrons_at_the_conduction_edge": {"−1": {"away_Å": 0.7, "over_this_start,_with_that_move_but_no_barrier_eV": {"r²SCAN": -0.5, "HSE06": -0.66, "DD-PBE0": -1.06, "HISS": -1.08, "HSE06, relaxed": -0.7}}, "−2": {"away_Å": 1.6, "over_this_start,_with_that_move_but_no_barrier_eV": {"r²SCAN": -0.94, "HSE06": -1.45, "DD-PBE0": -2.28, "HISS": -2.54, "HSE06, relaxed": -1.53}}}, "search": "12 relaxations at neighbouring places, 13 NEBs and 10 saddles, some of which may be the same", "hops": "None with a converged saddle, and its charge and spin kept all the way, was found within about 3.5 eV, which doesn't show that there is none.", "notes": ["r²SCAN's search found a way at about 0.93 eV on which its charge or spin doesn't stay in place, and which isn't counted.", "In r²SCAN, HSE06, DD-PBE0, HISS and relaxed HSE06, another charge's lowest form lies under this one, so it may sooner change its charge in a film that has free electrons. Doing so in place may take more."]}], "note_on_the_runs": "A run of rough relaxations has up to four, with the time of all and the steps of the longest.", "run_times": ["rough r²SCAN relaxations of a search, in our DFT code, 3 runs (182 atoms): 904 to 1,688 s each on 8 vCPUs (AMD EPYC, Intel Xeon).", "rough r²SCAN bands, with their saddles and descents, in our DFT code, 13 runs (182 atoms): 331 to 12,163 s each on 8 vCPUs (AMD EPYC, Intel Xeon)."]}